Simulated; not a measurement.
{"formula": "LaY3B24", "space_group": "Pmmm", "property": "orbital make-up of the electronic states", "method": {"name": "r²SCAN, with Löwdin's projections of the states", "program": "our DFT code", "known_error": "In our tests on 61 crystals, our DFT code and VASP agreed within 0.05 eV on a centre and 1 point on a share nine times in ten, but another choice of orbitals often changes a share by 10 to 60% of itself, and typically moves a centre by 0.1 eV, or by 0.3 for an early metal's d and 0.7 for a metal's p."}, "notes": ["Our DFT code projects the states on free atoms' orbitals, made orthogonal by Löwdin's method, and our own script averages over energy, so counts and shares are approximate.", "A shell's centre is the mean energy of the middle 80% of its filled states, over all its element's atoms, and its marks are the means around their 10% and 90% points. Its count includes its share of the bonds, so a formally empty shell has one too.", "Energies are from the Fermi level, and states are counted down to −12 eV, or −17 for La 5d, Y 4d and B 2p. A shell may have gaps between its marks, so its centre is a mean and needn't be a level. Weight in a distant band can pull a mark far out, and the centre too.", "Densities of states are of both spins, and are converged to about 5%, except beside narrow peaks and in dips. Those at the Fermi level are averaged over about 0.1 eV, so beside a steep edge they take in its tail.", "The rest of the states lies in shells that aren't named, such as most elements' outer s, or in no orbital, as between the atoms. Most metals' empty p shells aren't projected on, so their neighbours' counts and shares take in part of that weight.", "The d shells of La and Y are wide enough to take in part of the neighbours' states, so their weight in the filled states and at the Fermi level can be too high.", "The f shell of La is empty in the free atom, so its count is mixed in from other states, and its weight in the filled states and at the Fermi level depends much on the projection."], "structure": {"cell": {"a": 4.105, "b": 5.817, "c": 11.592}, "sites": [["La", "1a", 0, 0, 0], ["Y", "1c", 0, 0, 0.5], ["Y", "2r", 0, 0.5, 0.2468], ["B", "2k", 0.1991, 0.5, 0], ["B", "2l", 0.199, 0.5, 0.5], ["B", "4v", 0.5, 0.1497, 0.327], ["B", "4v", 0.5, 0.1508, 0.1765], ["B", "4v", 0.5, 0.3504, 0.425], ["B", "4v", 0.5, 0.3496, 0.0758], ["B", "4w", 0.199, 0, 0.2522]], "relaxed_in": "r²SCAN", "starting_structure": "a guess, made by putting other elements into another crystal's structure, and relaxing or resizing it with learned potentials"}, "values": {"filled_shells": {"La 5d": {"electrons_per_atom": 1.6, "centre_eV": -5.08, "lower_mark_eV": -10.5, "upper_mark_eV": -0.7}, "La 4f": {"electrons_per_atom": 0.3, "centre_eV": -2.57, "lower_mark_eV": -6.7, "upper_mark_eV": -0.2}, "Y 4d": {"electrons_per_atom": 1.6, "centre_eV": -4.51, "lower_mark_eV": -10.1, "upper_mark_eV": -0.5}, "B 2p": {"electrons_per_atom": 2.5, "centre_eV": -6.14, "lower_mark_eV": -12.3, "upper_mark_eV": -2.9}}, "states_at_the_fermi_level_per_eV_per_atom": 0.12, "mean_states_per_eV_per_atom_in_ranges_from_the_fermi_level": {"−1.5 to 0 eV": 0.078, "−0.3 to 0 eV": 0.11, "0 to 0.3 eV": 0.13, "0 to 1.5 eV": 0.21}, "shares_at_the_fermi_level_percent": {"B 2p": 45, "Y 4d": 38, "La 5d": 7, "La 4f": 5, "the rest": 5}, "states_at_the_fermi_level_per_eV_per_atom_of_its_element": {"La 5d": 0.24, "La 4f": 0.18, "Y 4d": 0.42, "B 2p": 0.062}}, "ground_state": {"method": "r²SCAN", "program": "our DFT code", "energy_above_hull_meV_per_atom": 11, "magnetic_order": "none"}, "notes_on_the_results": {"notes": ["Within 1.5 eV of the Fermi level the density of states, per eV and atom and averaged over about 0.1 eV, is highest (0.38) at +1.35 eV. Within 1.5 eV of the Fermi level it is lowest (0.045) at the lower end of that range."]}, "run_times": {"this_property": ["Our DFT code, r²SCAN single point with density of states (28 atoms, 162 k-points, 1,152-point k-mesh for the density of states): 46 s on 16 vCPUs (AMD EPYC)."]}}